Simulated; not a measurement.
{"reaction": "Pt(CH3)2(CO)2 + GeH4 → PtH(GeH3)(CH3)2(CO)2", "what": "Oxidative addition in the gas: the metal inserts into the Ge–H bond of GeH4.", "about": "One reaction of two uncharged molecules in the gas. The first is a precursor for atomic layer or chemical vapour deposition, a fragment of one or the product of its earlier exchanges, and the other a co-reactant, etchant, by-product or radical that it may meet. Such reactions run where doses overlap, and are only analogues of those on a surface. The reaction was listed by rule, so the same pair may react faster in another way, and its molecules may never have been made. Each is taken as a monomer, though some, such as BH3 and many of Al's, dimerise. Formulas show which atoms are joined, and no multiple bonds.", "method": {"program": "PySCF 2.15.1, in Gaussian basis sets with density fitting. Elements beyond Kr have scalar-relativistic core potentials, and lighter ones no relativity.", "search": "The learned potential OrbMol-v2 searched each molecule's shapes, conformers and spins. It sought the path from random guesses with the bonds half made, and by drawing the free molecules together, and followed each saddle down on both sides. Isomers of one complex are taken to interconvert freely.", "structures": "The lowest few forms of each molecule and the lowest path's saddles were relaxed in ωB97X-D3(BJ), in def2-TZVP with def2-SVP on C and H. So were that path's intermediates, and the reactants' complex and the deepest one where the potential binds them by over 34 kJ/mol, in one whole spin. That functional also gave the harmonic vibrations (by finite differences), the dipoles, the Mayer bond orders and the Hirshfeld charges, whose free atoms are spherical, spin-restricted Hartree–Fock ones.", "energies": "Single points on those structures in def2-TZVPD, with no counterpoise correction. ωB97M-V is the main method, and each molecule has the spin that is lowest in it. Open shells are unrestricted, and so is a singlet saddle, pair's complex or molecule with a partly filled d shell, where ωB97X-D3(BJ) finds that lower. Those states were tested for stability only in that functional, from which the others start. The d⁰ molecules of Cr, Ru and Os were tested too, unless a doubt says otherwise, but are taken as open shells only where all four functionals prefer that by 8 kJ/mol or more, since exact exchange favours it. Other singlet molecules are restricted and untested. r²SCAN has no exact exchange, and usually puts barriers too low. Spin–orbit coupling is left out, but for the levels of free O, OH and halogen atoms, which are from separate first-order PBE0 runs in our DFT code.", "CCSD(T)": "On restricted Hartree–Fock orbitals with a frozen core, in def2-TZVPP, plus MP2's change on going to def2-QZVPP. It isn't extrapolated to a complete basis. Transition metals' outer s and p shells, and the d shells of Ga to Br and In to I, are correlated in these valence bases with no counterpoise correction, which overbinds their saddles and complexes (by up to 26 kJ/mol, or 39%, in a few tests in MP2).", "thermal_terms": "Ideal gases at 1 bar, of rigid rotors with unscaled harmonic vibrations, each in one conformer. The entropy of modes under about 100 cm⁻¹ is damped by Grimme's formula. All the methods share these terms.", "rates": "Transition-state theory from the free reactants over each saddle, with Eckart's tunnelling. That is in series with their meeting, as hard spheres 5 Å across, and with the products' parting, by detailed balance with such a meeting (or for a single product, with its falling apart at kT/h). They're forward rates, in the limit of high pressure, with any complex in a steady state. An error of 10 kJ/mol changes one eightfold at 300 °C. The shared entropies' error can be tenfold too, and isn't in the spread."}, "known_errors": ["Against measurements on small molecules, ωB97M-V missed three of our five marks. Its reaction enthalpies are off by 7 kJ/mol on average (8%) in 27 cases with no transition metal, which passed, and by 20 (24%) in 14 with one, which missed. Its 16 rates of abstraction are off threefold on average, which passed. Its 12 other rates are off twentyfold, and their changes between like cases by 106%, which missed. The worst are its only two of transition metals: Ti(NMe2)4 with NH3 is ten million times too slow, for no known reason, and Fe(CO)4 with H2, which changes spin, 20,000 times too fast. Its 20 activation energies are off by 7 kJ/mol (42%), which missed. In that order CCSD(T), which lacks that Ti case, is off by 6%, 16%, elevenfold, eightfold and 21%. Four more cases have no calculated rate. Nearly all the rates are of silanes and germanes, and none is of Mo, W, Ru, Rh or Ir, nor of an exchange between centres, a silylation, an addition to an oxo or a transfer of O.", "In 47 random cases with a rate, most of them small, a separate search from other random starts gave one over ten times higher in 1 (2%), by 300,000 times, and over ten times lower in 2.", "DFT refines only the potential's lowest saddle for a stage, unless that fails. "], "molecules": {"Pt(CH3)2(CO)2": {"spin": "singlet", "charges_e": ["Pt +0.27"], "dipole_D": 1.46, "symmetry_number": 2}, "GeH4": {"spin": "singlet", "reacting_bonds": ["Ge–H 1.53 Å, order 0.96"], "charges_e": ["Ge +0.24"], "dipole_D": 0.0, "symmetry_number": 12}, "PtH(GeH3)(CH3)2(CO)2": {"search": "This form is from a further search, which started from a like molecule's form. It's 3 kJ/mol under the first search's in ωB97M-V, from which the path was sought.", "spin": "singlet", "reacting_bonds": ["Pt–Ge 2.48 Å, order 0.65", "Pt–H 1.57 Å, order 0.80"], "charges_e": ["Pt +0.35"], "dipole_D": 1.8, "symmetry_number": 1}}, "the_parted_bond_in_the_product": "Ge–H 2.80 Å, order 0.05", "reaction_enthalpy_at_298_K_kJ_mol": {"ωB97M-V": 24.3, "PW6B95-D3(BJ)": 34.5, "PBE0-D3(BJ)": 19.9, "r²SCAN-D4": 19.6, "CCSD(T)": 13.9, "range": "20.6 kJ/mol, 92% of their mean size", "signs": "agree"}, "of_which_zero_point_kJ_mol": 9.9, "reaction_entropy_at_298_K_J_mol_K": -141.9, "ωB97M-V_reaction_free_energy_at_1_bar_kJ_mol": {"100 °C": 77.8, "200 °C": 92.7, "300 °C": 107.5, "400 °C": 122.3}, "paths": [{"whole_spin": "singlet", "tries": 128, "path": "The lowest found. A lower one may exist.", "stages": [{"saddle_between": "the reactants' complex and the product, by descents on the potential, whose saddle is like this one", "imaginary_mode_cm-1": "226i", "enthalpy_over_the_free_reactants_at_298_K_kJ_mol": {"ωB97M-V": 81.9, "PW6B95-D3(BJ)": 88.3, "PBE0-D3(BJ)": 77.2, "r²SCAN-D4": 77.9, "CCSD(T)": 75.1, "range": "13.2 kJ/mol, 16% of their mean size", "signs": "agree"}, "of_which_zero_point_kJ_mol": 4.0, "entropy_at_298_K_J_mol_K": -152.5, "parting": ["Ge–H 1.76 Å, order 0.62"], "forming": ["Pt–Ge 2.61 Å, order 0.40", "Pt–H 1.74 Å, order 0.33"], "charge_on_the_first_reactants_atoms_e": 0.04, "structure_Å": "Pt 0.00 0.00 0.00; C -0.80 0.99 -1.74; H -1.89 1.11 -1.71; H -0.34 1.99 -1.81; H -0.54 0.42 -2.65; C 1.81 0.26 -1.05; H 2.09 1.32 -1.06; H 1.69 -0.08 -2.09; H 2.62 -0.32 -0.58; C 0.96 0.78 1.54; O 1.55 1.28 2.37; C -1.83 0.00 0.71; O -2.91 0.04 1.04; Ge -0.35 -2.25 -1.28; H -1.88 -2.21 -1.46; H 0.36 -1.69 0.23; H 0.00 -3.71 -0.89; H 0.38 -1.94 -2.59"}]}], "rates": {"°C": [100, 200, 300, 400], "log10_rate_constant_cm3_per_molecule_and_s": {"ωB97M-V": [-25.9, -23.3, -21.6, -20.4], "PW6B95-D3(BJ)": [-26.8, -24.0, -22.2, -20.9], "PBE0-D3(BJ)": [-25.2, -22.8, -21.2, -20.0], "r²SCAN-D4": [-25.3, -22.8, -21.2, -20.0], "CCSD(T)": [-24.9, -22.5, -21.0, -19.8], "range": [1.9, 1.5, 1.2, 1.1]}, "ωB97M-V_log10_chance_per_collision": [-16.3, -13.8, -12.1, -10.9], "ωB97M-V_limited_at_300_°C_by": "a saddle", "ωB97M-V_tunnelling_factor_at_the_highest_saddle": [1.0, 1.0, 1.0, 1.0]}, "doubts": ["A single product has to lose its energy in collisions, so at a reactor's low pressure the rate can be far lower, or the product may fall apart in another way."], "run_times": ["search over shapes, conformers and spins, with the learned potential OrbMol-v2, 3 runs (5 to 18 atoms): 10 to 66 s each on 4 vCPUs (AMD EPYC, Intel Xeon).", "ωB97X-D3(BJ) relaxations and vibrations, and single points in four functionals, in PySCF, 2 runs (13 to 18 atoms): 477 to 2,567 s each on 8 vCPUs (AMD EPYC).", "ωB97X-D3(BJ) relaxations and vibrations, and single points in four functionals, in PySCF (5 atoms): 24 s on 4 vCPUs (AMD EPYC).", "search for a reaction's path, with the learned potential OrbMol-v2, 2 runs (18 atoms): 347 to 349 s each on 16 vCPUs (Intel Xeon).", "ωB97X-D3(BJ) saddle search and vibrations, and single points in four functionals, in PySCF (18 atoms): 2,148 s on 8 vCPUs (AMD EPYC).", "CCSD(T) in a triple-zeta basis, and MP2 in that and a quadruple-zeta one, in PySCF, 2 runs (18 atoms): 7,723 to 9,017 s each on 32 vCPUs (AMD EPYC, Intel Xeon).", "CCSD(T) in a triple-zeta basis, and MP2 in that and a quadruple-zeta one, in PySCF (13 atoms): 2,012 s on 16 vCPUs (Intel Xeon).", "CCSD(T) in a triple-zeta basis, and MP2 in that and a quadruple-zeta one, in PySCF (5 atoms): 44 s on 4 vCPUs (AMD EPYC).", "ωB97X-D3(BJ) relaxations and vibrations, and single points in four functionals, in PySCF (18 atoms): 1,197 s on 16 vCPUs (Intel Xeon)."]}